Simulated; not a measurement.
{"formula": "Nb5FeRu10B4", "space_group": "P4/m", "property": "altermagnetism and spin splitting", "method": {"name": "r²SCAN", "program": "dft", "known_error": "Its classing of a given order agreed with a second analysis for all 137 antiferromagnets in our tests, so it is as sure as the calculated order and structure."}, "notes": ["The remaining notes are on the crystal's structure and ground state.", "r²SCAN can give a metal moments that are too large, or that the real one lacks, and can choose the wrong order."], "values": {"is_altermagnet": false, "largest_spin_moment_within_a_sphere_μB": 3.32}, "structure": {"cell": {"a": 9.312, "c": 2.997}, "sites": [["Nb", "1a", 0, 0, 0], ["Nb", "4j", 0.1791, 0.3258, 0], ["Fe", "1c", 0.5, 0.5, 0], ["Ru", "2f", 0, 0.5, 0.5], ["Ru", "4k", 0.0726, 0.7808, 0.5], ["Ru", "4k", 0.2862, 0.5693, 0.5], ["B", "4j", 0.1288, 0.6175, 0]], "relaxed_in": "r²SCAN", "starting_structure": "a guess, made by putting other elements into another crystal's structure, and relaxing or resizing it with learned potentials"}, "ground_state": {"method": "r²SCAN", "program": "dft", "energy_above_hull_meV_per_atom": 0, "magnetic_order": "antiferromagnetic"}, "notes_on_the_results": {"notes": ["In the calculated order, spins are parallel out to 8.99 Å, and opposed in all of the Fe–Fe pairs at 9.31 Å and in all at 9.78 Å. The real crystal's pattern can be another.", "It isn't an altermagnet, since a translation takes one spin's atoms to the other's, which makes the two spins' bands the same at every k-point. None of the orders that were searched is one."]}}